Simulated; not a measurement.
{"formula": "Ra3Co(CN)3", "space_group": "P6_3/m", "property": "orbital make-up of the electronic states", "method": {"name": "r²SCAN, with Löwdin's projections of the states", "program": "our DFT code", "known_error": "In our tests on 61 crystals, our DFT code and VASP agreed within 0.05 eV on a centre and 1 point on a share nine times in ten, but another choice of orbitals often changes a share by 10 to 60% of itself, and typically moves a centre by 0.1 eV, or by 0.3 for an early metal's d and 0.7 for a metal's p."}, "notes": ["Our DFT code projects the states on free atoms' orbitals, made orthogonal by Löwdin's method, and our own script averages over energy, so counts and shares are approximate.", "A shell's centre is the mean energy of the middle 80% of its filled states, over all its element's atoms, and its marks are the means around their 10% and 90% points. Its count includes its share of the bonds, so a formally empty shell has one too.", "What a shell has below the lowest energy that is counted, as in the 2s bands of N, O and F, is left out, so its count can be short.", "Energies are from the valence-band top, and states are counted down to −12 eV. A shell may have gaps between its marks, so its centre is a mean and needn't be a level. Weight in a distant band can pull a mark far out, and the centre too.", "The shares of the highest filled and the lowest empty state are means over any states that are degenerate with them. Those within 0.3 eV can differ, since a flatter band nearby can outweigh that state.", "The rest of the states lies in shells that aren't named, such as most elements' outer s, or in no orbital, as between the atoms. Most metals' empty p shells aren't projected on, so their neighbours' counts and shares take in part of that weight.", "The empty d shell of Ra is projected on for the shares, and not for the counts.", "The d shell of Ra is wide enough to take in part of the neighbours' states, so its weight in the filled states can be too high.", "The values leave out spin–orbit coupling.", "The remaining notes are on the crystal's structure and ground state.", "Nearly all the compounds of Ra from which the hull is built are copies of like elements' compounds, so a missing competing phase is likelier than usual."], "structure": {"cell": {"a": 9.259, "c": 5.966}, "sites": [["Ra", "6h", 0.3796, 0.0726, 0.25], ["Co", "2c", "1/3", "2/3", 0.25], ["C", "6h", 0.1596, 0.6943, 0.25], ["N", "6h", 0.0378, 0.7155, 0.25]], "relaxed_in": "r²SCAN", "starting_structure": "a guess, made by putting other elements into another crystal's structure, with its cell estimated from like compounds, by learned potentials and a fit to DFT's volumes"}, "values": {"filled_shells": {"Co 3d": {"electrons_per_atom": 7.8, "centre_eV": -2.07, "lower_mark_eV": -6.2, "upper_mark_eV": -1.3}, "C 2p": {"electrons_per_atom": 2.7, "centre_eV": -5.4, "lower_mark_eV": -7.8, "upper_mark_eV": -1.9}, "N 2p": {"electrons_per_atom": 3.9, "centre_eV": -5.11, "lower_mark_eV": -7.2, "upper_mark_eV": -1.4}}, "shares_within_0.3_eV_of_the_valence_band_top_percent": {"Ra 6d": 34, "N 2p": 26, "C 2p": 21, "Co 3d": 1, "the rest": 18}, "shares_within_0.3_eV_of_the_conduction_band_bottom_percent": {"Ra 6d": 52, "C 2p": 12, "Co 3d": 8, "N 2p": 6, "the rest": 22}, "shares_of_the_highest_filled_state_percent": {"N 2p": 28, "Ra 6d": 26, "C 2p": 22, "the rest": 23}, "shares_of_the_lowest_empty_state_percent": {"Ra 6d": 57, "C 2p": 14, "N 2p": 8, "Co 3d": 1, "the rest": 21}}, "ground_state": {"method": "r²SCAN", "program": "our DFT code", "energy_above_hull_meV_per_atom": 0, "magnetic_order": "none"}, "notes_on_the_results": {"notes": ["The remaining notes are on the crystal's structure and ground state.", "At its size, the gap in r²SCAN is typically 20 to 40% too narrow, by our tests, and can be under half the real one."]}, "run_times": {"this_property": ["Our DFT code, r²SCAN single point with density of states, 2 runs (20 atoms, 80 k-points, 490-point k-mesh for the density of states): 63 to 71 s each on 16 vCPUs (Intel Xeon).", "Of these, the runs added for the analysis of the shells (methods run: r²SCAN) used 19 vCPU-minutes.", "Of these, the runs added for the analysis of the band edges (methods run: r²SCAN) used 17 vCPU-minutes.", "A calculation may also rest on runs that weren't added for it."]}}